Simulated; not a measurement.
{"property": "energy of slip along a plane", "host": "WSi2", "host_structure": "C11b", "slip": "slip by 1/2[1 -1 1] on (1 1 0)", "condition": "−3% of normal strain", "series": ["The slip by 1/2[1 -1 1] on (1 1 0) in C11b WSi2, by normal strain"], "definition": "It's the generalised stacking-fault energy: the excess over the perfect crystal, for each unit of area, as the crystal above a plane slips on that below. Its highest value is the unstable fault energy, and isn't a dislocation's Peierls barrier. On the straight path the atoms and the cell relax only along the normal. Its second half mirrors its first. On the free path they also relax sideways, at right angles to the vector. No atom relaxes along the vector, and the plane keeps its smallest cell, so a lower route may exist. Where the plane has unlike gaps between its layers of atoms, the curve is for one of them, which the structure shows. The strain lies along the normal, with the plane's lattice held. Every functional's energy is at r²SCAN's constant normal stress, and counts the work done against that, which is most of the strain's effect, so their agreement on it says little.", "method": "r²SCAN, with plane waves and PAW, in a leaning periodic cell of 30 atoms with no vacuum, and one slip plane in its 22 Å. The learned potential PET-MAD mapped 187 shifts, up to 1.6 Å to either side of the straight path, in the unstrained neutral crystal. Its lowest route gave the free path's starts. The plane waves faded out smoothly about a cutoff of 330 eV, with Gaussian smearing of 0.2 eV, and energies are taken to zero width. It was relaxed on 7×7×2 k-points, and its energy is on 13×13×2. The DFT code's search for lower electronic states ran on each final structure, and included magnetic ones. PBEsol, RPBE and LDA repeated the highest points as single points on r²SCAN's structures, at 330, 330 and 330 eV. The structures were scaled by 0.999 for PBEsol, 1.011 for RPBE and 0.993 for LDA, which brings the pure host to that functional's own volume. There is no spin–orbit coupling, and no vibration or temperature. Neighbours are listed out to 3.15 Å, or to 1.22 times the nearest one's distance if that is more.", "known_errors": "The energy of slip hasn't been checked against measurements. Cells half as long again moved six curves' tops by 0.3% on average. A search on a wider grid, with about four times the points, found no lower unbroken path for any of 20 curves drawn at random. The effect of strain or of carriers hasn't been checked against measurements.", "geometry_r2SCAN": {"vector_in_the_printed_cells_ang": [-2.23, -3.925, 0.0], "its_length_ang": 4.514, "gap_between_the_atomic_planes_ang": 2.203}, "straight_path": {"highest_energy_mJ_per_m2": {"r2SCAN": 2871, "PBEsol": 2664, "RPBE": 2486, "LDA": 2707}, "agreement": "The methods agree on the sign. They span 385, or 14% of their mean size.", "its_share_of_the_vector": 0.27, "steepest_slope_r2SCAN_GPa": 36.63, "curve_r2SCAN": {"share_of_the_vector": [0.062, 0.125, 0.188, 0.25, 0.27, 0.312, 0.375, 0.438, 0.5], "energy_mJ_per_m2": [342, 1192, 2171, 2832, 2871, 2639, 1745, 809, 430], "restoring_stress_GPa": [23.02, 34.61, 31.62, 9.63, -1.44, -21.32, -36.58, -25.44, 0.0], "expansion_along_the_normal_ang": [0.02, 0.08, 0.14, 0.16, 0.15, 0.13, 0.04, -0.04, -0.07], "shortest_distance_across_the_plane_ang": ["Si–Si 2.47", "Si–W 2.46", "Si–W 2.48", "Si–Si 2.47", "Si–Si 2.46", "Si–Si 2.44", "Si–Si 2.43", "Si–Si 2.43", "Si–Si 2.52"]}, "at_the_highest_point_r2SCAN": {"on_the_coarser_mesh_mJ_per_m2": 2857, "nearest_inequivalent_atoms": [{"element": "Si", "height_ang": 1.17, "neighbours_ang": "1 Si at 2.458, 1 Si at 2.548, 1 W at 2.555, 1 Si at 2.587, 1 W at 2.609, 2 W at 2.614, 2 Si at 2.624, 1 Si at 3.083", "bader_charge_e": -0.02}, {"element": "Si", "height_ang": 1.18, "neighbours_ang": "1 W at 2.504, 1 Si at 2.546, 1 W at 2.546, 1 Si at 2.587, 3 W at 2.612, 2 Si at 2.624, 1 Si at 3.083, 2 Si at 3.142", "bader_charge_e": -0.09}, {"element": "W", "height_ang": 1.21, "neighbours_ang": "2 Si at 2.504, 1 Si at 2.511, 4 Si at 2.611, 2 Si at 2.614, 3 W at 3.136", "bader_charge_e": 0.09}, {"element": "Si", "height_ang": 3.35, "neighbours_ang": "1 W at 2.504, 1 Si at 2.548, 1 W at 2.571, 1 Si at 2.577, 1 Si at 2.587, 3 W at 2.612, 2 Si at 2.624, 2 Si at 3.142", "bader_charge_e": -0.01}, {"element": "Si", "height_ang": 3.36, "neighbours_ang": "1 W at 2.511, 1 Si at 2.546, 1 W at 2.564, 1 Si at 2.569, 1 Si at 2.587, 3 W at 2.612, 2 Si at 2.624", "bader_charge_e": -0.03}, {"element": "W", "height_ang": 3.37, "neighbours_ang": "3 Si at 2.547, 1 Si at 2.555, 6 Si at 2.612, 2 W at 3.137", "bader_charge_e": 0.06}], "cell_ang": [[4.514, 0.0, 0.0], [2.23, 3.925, 0.0], [-0.602, -1.06, 22.179]], "atoms_ang": ["W 3.372 1.963 1.051", "Si 1.118 0.651 1.052", "Si 5.627 3.275 1.052", "W 0.000 0.000 3.252", "Si 4.490 2.613 3.255", "Si 2.254 1.312 3.256", "W 3.372 1.963 5.452", "Si 1.118 0.651 5.458", "Si 5.627 3.275 5.459", "W 0.000 0.000 7.653", "Si 4.490 2.613 7.666", "Si 2.254 1.312 7.674", "W 3.372 1.963 9.818", "Si 1.118 0.651 9.857", "Si 5.627 3.275 9.846", "W 1.628 2.865 12.262", "Si 3.888 1.553 12.233", "Si 1.652 0.252 12.223", "W 2.770 0.903 14.426", "Si 0.516 -0.409 14.405", "Si 5.025 2.215 14.414", "W 1.628 2.865 16.628", "Si 3.888 1.553 16.620", "Si 1.652 0.252 16.621", "W 2.770 0.903 18.828", "Si 0.516 -0.409 18.824", "Si 5.025 2.215 18.824", "W 1.628 2.865 21.029", "Si 3.888 1.553 21.028", "Si 1.652 0.252 21.027"]}}, "free_path": {"highest_energy_mJ_per_m2": {"r2SCAN": 2395, "PBEsol": 2205, "RPBE": 2080, "LDA": 2261}, "agreement": "The methods agree on the sign. They span 315, or 14% of their mean size.", "its_share_of_the_vector": 0.73, "curve_r2SCAN": {"share_of_the_vector": [0.062, 0.125, 0.188, 0.25, 0.312, 0.375, 0.438, 0.5, 0.562, 0.625, 0.688, 0.73, 0.75, 0.812, 0.875, 0.938], "energy_mJ_per_m2": [329, 1147, 1989, 2367, 2273, 1665, 765, 404, 765, 1665, 2273, 2395, 2367, 1989, 1147, 329], "restoring_stress_GPa": [22.16, 32.96, 21.09, 5.28, -11.38, -33.75, -24.43, -0.01, 24.43, 33.79, 11.38, 0.06, -5.28, -21.08, -32.96, -22.16], "expansion_along_the_normal_ang": [0.02, 0.06, 0.07, 0.07, 0.04, 0.01, -0.05, -0.08, -0.05, 0.01, 0.04, 0.07, 0.07, 0.07, 0.06, 0.02], "move_to_the_side_ang": [0.06, 0.12, 0.38, 0.52, 0.47, 0.16, 0.05, 0.0, -0.05, -0.16, -0.47, -0.54, -0.52, -0.38, -0.12, -0.06], "shortest_distance_across_the_plane_ang": ["W–Si 2.49", "Si–Si 2.48", "Si–Si 2.56", "Si–Si 2.60", "Si–Si 2.51", "Si–Si 2.44", "Si–Si 2.43", "Si–Si 2.50", "Si–Si 2.43", "Si–Si 2.44", "Si–Si 2.51", "Si–Si 2.59", "Si–Si 2.60", "Si–Si 2.56", "Si–Si 2.48", "W–Si 2.49"]}, "at_the_highest_point_r2SCAN": {"on_the_coarser_mesh_mJ_per_m2": 2380, "nearest_inequivalent_atoms": [{"element": "Si", "height_ang": -1.17, "neighbours_ang": "1 W at 2.547, 1 Si at 2.564, 2 Si at 2.590, 1 W at 2.604, 2 W at 2.617, 2 Si at 2.622, 1 Si at 2.627, 1 Si at 3.140", "bader_charge_e": -0.01}, {"element": "Si", "height_ang": -1.13, "neighbours_ang": "2 Si at 2.587, 1 W at 2.591, 1 W at 2.603, 2 W at 2.609, 2 Si at 2.622, 1 Si at 2.627, 1 W at 2.630, 1 Si at 3.078", "bader_charge_e": -0.1}, {"element": "Si", "height_ang": 1.06, "neighbours_ang": "2 Si at 2.587, 1 W at 2.591, 1 W at 2.603, 2 W at 2.609, 2 Si at 2.622, 1 Si at 2.627, 1 W at 2.631, 1 Si at 3.078", "bader_charge_e": -0.1}, {"element": "Si", "height_ang": 1.1, "neighbours_ang": "1 W at 2.547, 1 Si at 2.564, 2 Si at 2.590, 1 W at 2.603, 1 W at 2.615, 2 Si at 2.622, 1 W at 2.620, 1 Si at 2.627, 1 Si at 3.140", "bader_charge_e": -0.01}, {"element": "W", "height_ang": 1.17, "neighbours_ang": "1 Si at 2.491, 1 Si at 2.497, 2 Si at 2.603, 2 Si at 2.609, 1 Si at 2.615, 1 Si at 2.620, 1 Si at 2.631, 1 W at 2.788, 1 W at 3.109, 1 W at 3.118", "bader_charge_e": 0.07}, {"element": "W", "height_ang": 3.3, "neighbours_ang": "1 Si at 2.547, 2 Si at 2.554, 1 Si at 2.591, 2 Si at 2.603, 2 Si at 2.608, 1 Si at 2.620, 1 Si at 2.628, 1 W at 3.109, 1 W at 3.118", "bader_charge_e": 0.08}], "cell_ang": [[4.514, 0.0, 0.0], [2.23, 3.925, 0.0], [0.136, 1.325, 22.093]], "atoms_ang": ["W 3.387 1.954 1.161", "Si 1.132 0.642 1.162", "Si 5.642 3.266 1.162", "W 2.245 3.917 3.363", "Si 4.505 2.605 3.366", "Si 2.269 1.304 3.365", "W 3.387 1.954 5.563", "Si 1.132 0.642 5.569", "Si 5.641 3.267 5.570", "W 2.249 3.914 7.772", "Si 4.515 2.599 7.774", "Si 2.260 1.309 7.773", "W 3.399 1.948 9.902", "Si 1.157 0.628 10.010", "Si 5.662 3.255 9.971", "W 4.654 1.322 12.311", "Si 4.621 3.941 12.242", "Si 2.381 2.642 12.203", "W 3.519 3.281 14.441", "Si 1.277 1.962 14.441", "Si 5.767 4.597 14.440", "W 4.665 1.317 16.650", "Si 4.641 3.929 16.644", "Si 2.406 2.628 16.644", "W 3.522 3.279 18.850", "Si 1.268 1.967 18.849", "Si 5.777 4.591 18.848", "W 4.665 1.316 21.052", "Si 4.640 3.930 21.051", "Si 2.405 2.628 21.051"]}}, "perfect_crystal_r2SCAN": {"space_group": "I4/mmm (139)", "unstrained_cell_to_which_the_indices_refer": {"a_ang": 3.211, "b_ang": 3.211, "c_ang": 7.804, "alpha": 90.0, "beta": 90.0, "gamma": 90.0}, "bulk_modulus_at_fixed_shape_and_sites_GPa": 237, "stress_xx_yy_zz_GPa_tension_positive": [-3.1, -2.5, -16.9], "atoms": [{"element": "W", "neighbours_ang": "4 Si at 2.554, 2 Si at 2.608, 4 Si at 2.613", "bader_charge_e": 0.03}, {"element": "Si", "neighbours_ang": "2 W at 2.554, 2 Si at 2.565, 1 Si at 2.587, 1 W at 2.608, 2 W at 2.613, 2 Si at 2.624", "bader_charge_e": -0.02}]}, "run_times": ["r²SCAN relaxation of the perfect crystal, in the DFT code (3 atoms): 45 s on 8 vCPUs (AMD EPYC).", "a search of paths of slip on the learned potential PET-MAD (18 atoms): 38 s on 16 vCPUs (Intel Xeon).", "r²SCAN single points of the perfect crystal, in the DFT code (30 atoms): 225 s on 8 vCPUs (AMD EPYC).", "r²SCAN relaxations and single points along a slip, in the DFT code, 26 runs (30 atoms): 125 to 944 s each on 16 vCPUs (AMD EPYC, AMD EPYC 9755, AMD EPYC 9R45, Intel Xeon, Intel Xeon 6975P-C, Intel Xeon Platinum 8488C).", "PBEsol search for the perfect crystal's volume, in the DFT code (3 atoms): 11 s on 8 vCPUs (AMD EPYC).", "PBEsol single points on r²SCAN's structures, in the DFT code (30 atoms): 273 s on 16 vCPUs (AMD EPYC 9755).", "RPBE search for the perfect crystal's volume, in the DFT code (3 atoms): 21 s on 8 vCPUs (AMD EPYC).", "RPBE single points on r²SCAN's structures, in the DFT code (30 atoms): 294 s on 16 vCPUs (AMD EPYC 9755).", "LDA search for the perfect crystal's volume, in the DFT code (3 atoms): 15 s on 8 vCPUs (AMD EPYC).", "LDA single points on r²SCAN's structures, in the DFT code (30 atoms): 218 s on 16 vCPUs (Intel Xeon 6975P-C)."]}